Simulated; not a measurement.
{"series": "Ordered monolayers: R = octadecyl; bare Re(0001); 5.08 molecules per nm²", "what_changes": "the head", "about": "These values are gathered from the members' own records, and the series may have further members that aren't given here. A pair of members is compared in the methods that have both. The methods disagree on it if two put it in opposite orders, each by more than any stated margin, and it's otherwise too close to tell if one is within that margin. Signs are counted likewise. A percentage is null where the mean size is within the margin. Agreement between methods doesn't show that they're right.", "quantities": [{"quantity": "the energy of the equation, per molecule, in eV", "methods_and_checks": ["Plane-wave PAW DFT in VASP 6.6.1, at 0 K with no vibrations. rev-vdW-DF2 relaxed the structures, and r²SCAN+rVV10, optB88-vdW and BEEF-vdW are single points on those. These calculations missed our marks against measured monolayers, as their changes of work function are off by 69 to 87%, mostly too negative, and their energies are unchecked. A second, harder search of 55 random layers found a packing over 0.1 eV lower for 3 of them, by up to 0.3 eV (16%). It moved their changes of work function, which depend strongly on the packing, by about 0.14 eV (12%) on average, and by up to 1.6 eV."], "members": [{"member": "R–COOH → RCOO* + ½ H₂", "rev-vdW-DF2": -2.81, "r²SCAN+rVV10": -2.99, "optB88-vdW": -3.53, "BEEF-vdW": -2.06}, {"member": "R–NH₂ → RNH₂*", "rev-vdW-DF2": -2.27, "r²SCAN+rVV10": -2.39, "optB88-vdW": -2.88, "BEEF-vdW": -1.4}, {"member": "R–PO(OH)₂ → RPO₃H* + ½ H₂", "rev-vdW-DF2": -3.68, "r²SCAN+rVV10": -3.96, "optB88-vdW": -4.37, "BEEF-vdW": -2.58}, {"member": "R–SH → RS* + ½ H₂", "rev-vdW-DF2": -3.29, "r²SCAN+rVV10": -3.4, "optB88-vdW": -3.81, "BEEF-vdW": -2.55}], "agreement": {"margin": 0.1, "all methods": {"on_each_member's_sign": {"agree": 4, "disagree": 0}, "on_each_pair's_order": {"agree": 5, "disagree": 0, "too_close_to_tell": 1}}, "r²SCAN+rVV10 against rev-vdW-DF2": {"on_each_member's_sign": {"agree": 4, "disagree": 0}, "on_each_pair's_order": {"agree": 6, "disagree": 0}, "mean_difference": -0.172, "mean_absolute_difference_as_percent_of_the_mean_size": 5.7, "mean_absolute_difference_in_changes_between_members_as_percent_of_their_mean_size": 12.1}, "optB88-vdW against rev-vdW-DF2": {"on_each_member's_sign": {"agree": 4, "disagree": 0}, "on_each_pair's_order": {"agree": 6, "disagree": 0}, "mean_difference": -0.635, "mean_absolute_difference_as_percent_of_the_mean_size": 21.1, "mean_absolute_difference_in_changes_between_members_as_percent_of_their_mean_size": 14.4}, "BEEF-vdW against rev-vdW-DF2": {"on_each_member's_sign": {"agree": 4, "disagree": 0}, "on_each_pair's_order": {"agree": 5, "disagree": 0, "too_close_to_tell": 1}, "mean_difference": 0.865, "mean_absolute_difference_as_percent_of_the_mean_size": 28.7, "mean_absolute_difference_in_changes_between_members_as_percent_of_their_mean_size": 25.5}}}, {"quantity": "the change of work function, in eV", "methods_and_checks": ["Plane-wave PAW DFT in VASP 6.6.1, at 0 K with no vibrations. rev-vdW-DF2 relaxed the structures, and r²SCAN+rVV10, optB88-vdW and BEEF-vdW are single points on those. These calculations missed our marks against measured monolayers, as their changes of work function are off by 69 to 87%, mostly too negative, and their energies are unchecked. A second, harder search of 55 random layers found a packing over 0.1 eV lower for 3 of them, by up to 0.3 eV (16%). It moved their changes of work function, which depend strongly on the packing, by about 0.14 eV (12%) on average, and by up to 1.6 eV."], "members": [{"member": "R–COOH → RCOO* + ½ H₂", "rev-vdW-DF2": -1.89, "r²SCAN+rVV10": -1.96, "optB88-vdW": -1.79, "BEEF-vdW": -1.72}, {"member": "R–NH₂ → RNH₂*", "rev-vdW-DF2": -3.08, "r²SCAN+rVV10": -3.22, "optB88-vdW": -3.08, "BEEF-vdW": -3.07}, {"member": "R–PO(OH)₂ → RPO₃H* + ½ H₂", "rev-vdW-DF2": -2.72, "r²SCAN+rVV10": -2.74, "optB88-vdW": -2.66, "BEEF-vdW": -2.56}, {"member": "R–SH → RS* + ½ H₂", "rev-vdW-DF2": -1.79, "r²SCAN+rVV10": -1.84, "optB88-vdW": -1.72, "BEEF-vdW": -1.65}], "agreement": {"margin": 0.3, "all methods": {"on_each_member's_sign": {"agree": 4, "disagree": 0}, "on_each_pair's_order": {"agree": 5, "disagree": 0, "too_close_to_tell": 1}}, "r²SCAN+rVV10 against rev-vdW-DF2": {"on_each_member's_sign": {"agree": 4, "disagree": 0}, "on_each_pair's_order": {"agree": 5, "disagree": 0, "too_close_to_tell": 1}, "mean_difference": -0.07, "mean_absolute_difference_as_percent_of_the_mean_size": 3.0, "mean_absolute_difference_in_changes_between_members_as_percent_of_their_mean_size": 8.1}, "optB88-vdW against rev-vdW-DF2": {"on_each_member's_sign": {"agree": 4, "disagree": 0}, "on_each_pair's_order": {"agree": 5, "disagree": 0, "too_close_to_tell": 1}, "mean_difference": 0.0575, "mean_absolute_difference_as_percent_of_the_mean_size": 2.4, "mean_absolute_difference_in_changes_between_members_as_percent_of_their_mean_size": 6.6}, "BEEF-vdW against rev-vdW-DF2": {"on_each_member's_sign": {"agree": 4, "disagree": 0}, "on_each_pair's_order": {"agree": 5, "disagree": 0, "too_close_to_tell": 1}, "mean_difference": 0.12, "mean_absolute_difference_as_percent_of_the_mean_size": 5.1, "mean_absolute_difference_in_changes_between_members_as_percent_of_their_mean_size": 10.6}}}]}